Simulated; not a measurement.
{"reaction": "RhCl3 + SiHCl3 → RhH(SiCl3)Cl3", "what": "Oxidative addition in the gas: the metal inserts into the Si–H bond of SiHCl3.", "about": "One reaction of two uncharged molecules in the gas. The first is a precursor for atomic layer or chemical vapour deposition, a fragment of one or the product of its earlier exchanges, and the other a co-reactant, etchant, by-product or radical that it may meet. Such reactions run where doses overlap, and are only analogues of those on a surface. The reaction was listed by rule, so the same pair may react faster in another way, and its molecules may never have been made. Each is taken as a monomer, though some, such as BH3 and many of Al's, dimerise. Formulas show which atoms are joined, and no multiple bonds.", "method": {"program": "PySCF 2.15.1, in Gaussian basis sets with density fitting. Elements beyond Kr have scalar-relativistic core potentials, and lighter ones no relativity.", "search": "The learned potential OrbMol-v2 searched each molecule's shapes, conformers and spins. It sought the path from random guesses with the bonds half made, and by drawing the free molecules together, and followed each saddle down on both sides. Isomers of one complex are taken to interconvert freely.", "structures": "The lowest few forms of each molecule and the lowest path's saddles were relaxed in ωB97X-D3(BJ), in def2-TZVP with def2-SVP on C and H. So were that path's intermediates, and the reactants' complex and the deepest one where the potential binds them by over 34 kJ/mol, in one whole spin. That functional also gave the harmonic vibrations (by finite differences), the dipoles, the Mayer bond orders and the Hirshfeld charges, whose free atoms are spherical, spin-restricted Hartree–Fock ones.", "energies": "Single points on those structures in def2-TZVPD, with no counterpoise correction. ωB97M-V is the main method, and each molecule has the spin that is lowest in it. Open shells are unrestricted, and so is a singlet saddle, pair's complex or molecule with a partly filled d shell, where ωB97X-D3(BJ) finds that lower. Those states were tested for stability only in that functional, from which the others start. The d⁰ molecules of Cr, Ru and Os were tested too, unless a doubt says otherwise, but are taken as open shells only where all four functionals prefer that by 8 kJ/mol or more, since exact exchange favours it. Other singlet molecules are restricted and untested. r²SCAN has no exact exchange, and usually puts barriers too low. Spin–orbit coupling is left out, but for the levels of free O, OH and halogen atoms, which are from separate first-order PBE0 runs in our DFT code.", "CCSD(T)": "On restricted Hartree–Fock orbitals with a frozen core, in def2-TZVPP, plus MP2's change on going to def2-QZVPP. It isn't extrapolated to a complete basis. Transition metals' outer s and p shells, and the d shells of Ga to Br and In to I, are correlated in these valence bases with no counterpoise correction, which overbinds their saddles and complexes (by up to 26 kJ/mol, or 39%, in a few tests in MP2).", "thermal_terms": "Ideal gases at 1 bar, of rigid rotors with unscaled harmonic vibrations, each in one conformer. The entropy of modes under about 100 cm⁻¹ is damped by Grimme's formula. All the methods share these terms."}, "known_errors": ["Against measurements on small molecules, ωB97M-V missed three of our five marks. Its reaction enthalpies are off by 7 kJ/mol on average (8%) in 27 cases with no transition metal, which passed, and by 20 (24%) in 14 with one, which missed. Its 16 rates of abstraction are off threefold on average, which passed. Its 12 other rates are off twentyfold, and their changes between like cases by 106%, which missed. The worst are its only two of transition metals: Ti(NMe2)4 with NH3 is ten million times too slow, for no known reason, and Fe(CO)4 with H2, which changes spin, 20,000 times too fast. Its 20 activation energies are off by 7 kJ/mol (42%), which missed. In that order CCSD(T), which lacks that Ti case, is off by 6%, 16%, elevenfold, eightfold and 21%. Four more cases have no calculated rate. Nearly all the rates are of silanes and germanes, and none is of Mo, W, Ru, Rh or Ir, nor of an exchange between centres, a silylation, an addition to an oxo or a transfer of O.", "In 47 random cases with a rate, most of them small, a separate search from other random starts gave one over ten times higher in 1 (2%), by 300,000 times, and over ten times lower in 2.", "DFT refines only the potential's lowest saddle for a stage, unless that fails. "], "molecules": {"RhCl3": {"spin": "singlet", "other_spins_over_it_kJ_mol": {"triplet": {"ωB97M-V": 8.6, "PW6B95-D3(BJ)": -3.1, "PBE0-D3(BJ)": -10.5, "r²SCAN-D4": -22.6}, "quintet": {"ωB97M-V": 30.4, "PW6B95-D3(BJ)": 22.2, "PBE0-D3(BJ)": 11.1, "r²SCAN-D4": -10.9}}, "charges_e": ["Rh +0.47"], "dipole_D": 2.44, "symmetry_number": 3}, "SiHCl3": {"spin": "singlet", "reacting_bonds": ["Si–H 1.47 Å, order 0.94"], "charges_e": ["Si +0.35"], "dipole_D": 0.83, "symmetry_number": 3}, "RhH(SiCl3)Cl3": {"spin": "singlet", "reacting_bonds": ["Rh–Si 2.27 Å, order 0.83", "Rh–H 1.53 Å, order 0.63"], "charges_e": ["Rh +0.38"], "dipole_D": 4.9, "symmetry_number": 1}}, "the_parted_bond_in_the_product": "Si–H 1.88 Å, order 0.28", "reaction_enthalpy_at_298_K_kJ_mol": {"ωB97M-V": -55.1, "PW6B95-D3(BJ)": -56.6, "PBE0-D3(BJ)": -65.5, "r²SCAN-D4": -76.3, "CCSD(T)": -69.6, "range": "21.2 kJ/mol, 33% of their mean size", "signs": "agree"}, "of_which_zero_point_kJ_mol": 1.1, "reaction_entropy_at_298_K_J_mol_K": -170.8, "ωB97M-V_reaction_free_energy_at_1_bar_kJ_mol": {"100 °C": 9.1, "200 °C": 26.7, "300 °C": 44.1, "400 °C": 61.3}, "paths": [{"whole_spin": "singlet", "tries": 240, "path": "None was found, which doesn't show that the reaction is slow.", "lowest_complexes_found": [{"what": "the reactants' complex", "enthalpy_over_the_free_reactants_at_298_K_kJ_mol": {"ωB97M-V": -60.8, "PW6B95-D3(BJ)": -58.7, "PBE0-D3(BJ)": -55.8, "r²SCAN-D4": -55.1, "range": "5.7 kJ/mol, 10% of their mean size", "signs": "agree"}, "entropy_at_298_K_J_mol_K": -175.1, "parting": ["Si–H 1.46 Å, order 0.95"], "forming": ["Rh–Si 3.08 Å, order 0.05", "Rh–H 3.75 Å, order 0.00"], "other_bonds_between_the_two": ["Rh–Cl 2.55 Å, order 0.33", "Rh–Cl 2.55 Å, order 0.33"], "charge_on_the_first_reactants_atoms_e": -0.29}]}], "doubts": ["Some of these results are doubtful; see the notes after them."], "notes_on_the_results": {"doubts": ["RhCl3 is lower as a triplet in PW6B95-D3(BJ) (3 kJ/mol) and PBE0-D3(BJ) (10 kJ/mol) and r²SCAN-D4 (23 kJ/mol), but every method's values are for the singlet.", "RhCl3 is lower as a quintet in r²SCAN-D4 (11 kJ/mol), but every method's values are for the singlet.", "In ωB97X-D3(BJ) RhH(SiCl3)Cl3 has a singlet form at least 110 kJ/mol lower, in which a new Cl–Si bond has formed, so it may not last.", "In the product the parted bond is only 0.41 Å longer than it was, so some of it remains, as a bridge or as in a σ complex."]}, "run_times": ["search over shapes, conformers and spins, with the learned potential OrbMol-v2, 3 runs (4 to 9 atoms): 15 to 58 s each on 4 vCPUs (AMD EPYC, Intel Xeon).", "ωB97X-D3(BJ) relaxations and vibrations, and single points in four functionals, in PySCF, 2 runs (4 to 9 atoms): 2,170 to 3,415 s each on 16 vCPUs (AMD EPYC).", "ωB97X-D3(BJ) relaxations and vibrations, and single points in four functionals, in PySCF (5 atoms): 83 s on 8 vCPUs (Intel Xeon).", "search for a reaction's path, with the learned potential OrbMol-v2, 2 runs (9 atoms): 192 to 320 s each on 16 vCPUs (AMD EPYC).", "ωB97X-D3(BJ) relaxation of a complex, its vibrations, and single points in four functionals, in PySCF (9 atoms): 1,009 s on 16 vCPUs (AMD EPYC).", "CCSD(T) in a triple-zeta basis, and MP2 in that and a quadruple-zeta one, in PySCF (4 atoms): 411 s on 8 vCPUs (AMD EPYC).", "CCSD(T) in a triple-zeta basis, and MP2 in that and a quadruple-zeta one, in PySCF (5 atoms): 143 s on 4 vCPUs (AMD EPYC).", "search for forms with the ligands in other places, with the learned potential OrbMol-v2 (9 atoms): 20 s on 4 vCPUs (Intel Xeon).", "CCSD(T) in a triple-zeta basis, and MP2 in that and a quadruple-zeta one, in PySCF (9 atoms): 5,663 s on 16 vCPUs (AMD EPYC)."]}